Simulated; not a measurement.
{"material": "P4/nmm PaAs₂(101) on Pnnm InS(010)", "family": "metals on semiconductors and insulators", "design": {"substrate": "InS", "film": "PaAs2", "fit": 1}, "method": "One abrupt interface between two stoichiometric slabs in vacuum, at 0 K, with the film strained to the substrate. Indices are on the axes of each space group's standard setting. Each crystal was relaxed beforehand in r²SCAN+rVV10 in VASP. The learned potential PET-MAD ranked its faces and endings, and with D3 chose the arrangement, and but for magnetic metals and some other magnets set the film's thinning and inner displacements and each slab's far face, which DFT holds as they are. r²SCAN+rVV10 in our DFT code (PAW, 480 eV, dipole correction) relaxed up to 6 Å on each side of the interface, and the same atoms of each slab alone, for up to three pairs of endings. The values are those of the pair with the highest work of separation less the cost of its two cuts, which is the potential's less what the bare slabs gain in DFT. Band edges are those of the unstrained bulk crystals in HSE06, plus any spin–orbit shift from r²SCAN in VASP, lined up by the atoms' potentials in each slab's middle, and followed to the interface along any field there.", "check_against_measurements": {"summary": "The barriers were compared with published measurements on 249 pairs, whatever face was measured and with a pair's two barriers related by its measured gap, and were 0.45 eV off for electrons and 0.53 for holes (root mean square), with the largest misses on wide gaps. Their differences between two substrates under one metal beat predicting none, though for electrons only narrowly without the gaps of over 5 eV, but those between two metals on one substrate didn't: they were 0.44 eV off against 0.38, though 70% of those measured at 0.2 eV or more had the right sign. The works were compared with those of 62 pairs, mostly from liquid drops on ceramics or glass and then raised by 28% (the median by which the solid metals' calculated surface energies exceed their liquids' measured surface tensions), and were 0.76 J/m² too high on average, most of all on nitrides, SiC and diamond, and their differences were worse than predicting none (1.04 against 0.54 J/m²). The dipole is unchecked. Where two metals' barriers were calculated to differ by 0.65 eV or more, the measured difference was typically a third of that, so a ranking of metals is the calculation's, and may not hold in real contacts. The 25 electron barriers that were calculated at 0.6 eV or less, with 1.5 eV or more for holes, were 0.5 eV too low on average. About a fifth of the library was added after this comparison: most of its magnets, ordered alloys and semimetals, every crystal of over 24 atoms, and those with Pr, Nd or a noble gas. Eleven electron barriers with those metals, seven of them Cr's, were then 0.77 eV off, or 0.43 without Cr on BN, which was 2.2 eV too low. Three more were stopped unfinished.", "properties": {"electron barrier": {"bar": "missed, with an error in a change of substrate of 0.63 eV, against a bar of 0.40 and 1.31 for predicting no change", "least_change_taken_as_resolved": "0.65 eV"}, "hole barrier": {"bar": "missed, with an error in a change of substrate of 0.80 eV, against a bar of 0.40 and 1.71 for predicting no change", "least_change_taken_as_resolved": "0.8 eV"}}, "failed": {"a barrier's change between two metals on one substrate": "an error of 0.44 eV, against a bar of 0.40 and 0.38 for predicting no change", "work of separation": "an error in a change of 1.04 J/m², against a bar of 0.45 and 0.54 for predicting no change"}}, "known_limit": "Against measurements of liquid metals on crystals with a gap, this method's works of separation did worse than predicting no change. They are those of ideal, clean faces, and can be many times the measured ones, above all on diamond, SiC and nitrides.", "warnings": ["Nothing tests how far the two crystals would react in time, or whether this interface could be grown. Other faces, endings or oxygen contents can give very different values."], "caution": "Some of these results are doubtful; see the notes after them.", "substrate": {"formula": "InS", "space_group": "Pnnm", "lattice_lengths_A": [4.488, 10.7, 3.954], "face": "(010)", "cells_in_the_ending": 1, "outer_planes_before_relaxing": "S, In at 0.4 Å, In at 2.9 Å", "on_the_relaxed_bare_face": "each element's outermost atom lies at a depth of 0.0 Å for S and 1.0 Å for In", "hse06_gap_eV": 1.89, "r2scan_rvv10_gap_without_spin_orbit_coupling_eV": 1.48, "spin_orbit_coupling_included": true, "bare_ionisation_energy_eV": 7.08, "bare_electron_affinity_eV": 5.19}, "film": {"formula": "PaAs2", "space_group": "P4/nmm", "lattice_lengths_A": [3.998, 3.998, 8.139], "face": "(101)", "cells_in_the_ending": 1, "outer_planes_before_relaxing": "As, As at 0.5 Å, Pa₂ at 1.4 Å, As at 2.3 Å", "on_the_relaxed_bare_face": "each element's outermost atom lies at a depth of 0.0 Å for As and 1.3 Å for Pa", "note": "The lattice lengths are the unstrained crystal's, and the bare levels the strained film's.", "bare_work_function_eV": 4.7}, "fit": "1 cell of PaAs₂(101) on 2 of InS(010), with [010] along [001], in 35.5 Å² and 64 atoms; the film is strained by −1.0% and −1.1% in the plane and +1.2% along its normal", "values": {"electron_barrier_eV": 0.25, "hole_barrier_eV": 1.63, "work_of_separation_J_per_m2": 1.57, "shortest_distance_across_A": 2.56, "interface_dipole_eV": -0.74}, "standard_errors": {}, "definitions": {"electron_barrier_eV": "The substrate's conduction edge less the Fermi level.", "hole_barrier_eV": "The Fermi level less the substrate's valence edge.", "work_of_separation_J_per_m2": "The energy to part the interface into two relaxed slabs, with the film still strained.", "shortest_distance_across_A": "The shortest distance between an atom of the substrate and one of the film.", "interface_dipole_eV": "How far joining raises the film's levels against the substrate's, from where a common vacuum level puts them."}, "search": ["the learned potential PET-MAD, with D3's dispersion, relaxed 32 placings, and has a work of separation of 1.76 J/m² for this one", "InS ends, before relaxing and in one cell of its face, in S, In at 0.4 Å, In at 2.9 Å", "PaAs₂ ends, before relaxing and in one cell of its face, in As, As at 0.5 Å, Pa₂ at 1.4 Å, As at 2.3 Å"], "other_endings": [], "bonding": "shortest distance across 2.56 Å (As–In, the film's atom first); contacts within 1.17 times their covalent radii and 0.7 Å of both atoms' shortest: As–In 5.6 per nm² at 2.56–2.72 Å, Pa–S 8.5 per nm² at 2.85–3.12 Å", "structure": {"cell_A": [[3.954, 0.0, 0.0], [0.0, 8.975, 0.0], [0.0, 0.0, 53.76]], "symbols": "S In In S S In In S S In In S S In In S S In In S S In In S S In In S S In In S S In In S S In In S As As Pa Pa As As As As Pa Pa As As As As Pa Pa As As As As Pa Pa As As", "substrate_atoms": 40, "positions_from_the_learned_potential_A": [[1.96, 1.84, 6.73], [3.94, 0.79, 7.72], [0.0, 3.92, 10.14], [1.98, 2.33, 10.48], [0.0, 0.08, 12.58], [1.98, 1.68, 12.94], [1.98, 2.8, 15.49], [0.0, 4.4, 15.85], [1.98, 2.16, 17.93], [0.0, 0.56, 18.29], [0.0, 3.93, 20.84], [1.98, 2.33, 21.2], [0.0, 0.08, 23.28], [1.98, 1.68, 23.64], [1.98, 2.8, 26.19], [0.0, 4.4, 26.55], [1.98, 2.24, 28.7], [3.95, 0.64, 28.94], [0.15, 4.65, 31.79], [1.86, 2.95, 32.87], [1.96, 6.33, 6.73], [3.94, 5.27, 7.72], [0.0, 8.41, 10.14], [1.98, 6.82, 10.48], [0.0, 4.57, 12.58], [1.98, 6.17, 12.94], [1.98, 7.29, 15.49], [0.0, 8.89, 15.85], [1.98, 6.65, 17.93], [0.0, 5.05, 18.29], [0.0, 8.42, 20.84], [1.98, 6.82, 21.2], [0.0, 4.57, 23.28], [1.98, 6.17, 23.64], [1.98, 7.29, 26.19], [0.0, 8.89, 26.55], [1.98, 6.61, 28.63], [3.94, 5.01, 28.98], [3.93, 8.36, 31.37], [1.94, 6.85, 32.08], [1.84, 5.19, 47.03], [2.03, 8.94, 46.59], [1.79, 2.72, 45.65], [3.82, 6.73, 45.7], [3.71, 0.65, 44.82], [3.78, 4.18, 44.28], [1.83, 6.99, 43.56], [1.84, 1.47, 42.99], [1.82, 4.39, 42.19], [3.81, 8.39, 42.03], [3.81, 2.32, 41.24], [3.81, 5.79, 40.72], [1.83, 8.69, 39.97], [1.82, 3.19, 39.42], [1.84, 6.1, 38.67], [3.81, 1.14, 38.44], [3.82, 4.03, 37.66], [3.81, 7.5, 37.15], [1.83, 1.37, 36.37], [1.73, 4.83, 35.98], [1.84, 7.7, 35.01], [3.79, 2.83, 34.82], [3.84, 5.65, 34.29], [3.82, 0.27, 33.78]], "relaxed_positions_A": [[1.96, 1.84, 6.73], [3.94, 0.79, 7.72], [0.0, 3.92, 10.14], [1.98, 2.33, 10.48], [0.0, 0.08, 12.58], [1.98, 1.68, 12.94], [1.98, 2.8, 15.49], [0.0, 4.4, 15.85], [1.98, 2.16, 17.93], [0.0, 0.56, 18.29], [0.0, 3.93, 20.84], [1.98, 2.33, 21.2], [0.0, 0.08, 23.28], [1.98, 1.68, 23.64], [1.98, 2.8, 26.19], [0.0, 4.4, 26.55], [1.98, 2.24, 28.67], [3.95, 0.63, 28.95], [0.12, 4.56, 31.8], [1.93, 2.91, 32.75], [1.96, 6.33, 6.73], [3.94, 5.27, 7.72], [0.0, 8.41, 10.14], [1.98, 6.82, 10.48], [0.0, 4.57, 12.58], [1.98, 6.17, 12.94], [1.98, 7.29, 15.49], [0.0, 8.89, 15.85], [1.98, 6.65, 17.93], [0.0, 5.05, 18.29], [0.0, 8.42, 20.84], [1.98, 6.82, 21.2], [0.0, 4.57, 23.28], [1.98, 6.17, 23.64], [1.98, 7.29, 26.19], [0.0, 8.89, 26.55], [1.97, 6.6, 28.62], [3.94, 4.99, 29.01], [3.9, 8.28, 31.34], [1.91, 6.8, 32.04], [1.9, 5.08, 47.08], [2.09, 8.83, 46.65], [1.85, 2.62, 45.7], [3.88, 6.63, 45.76], [3.77, 0.54, 44.88], [3.84, 4.07, 44.34], [1.89, 6.88, 43.62], [1.9, 1.36, 43.04], [1.88, 4.28, 42.25], [3.87, 8.28, 42.09], [3.87, 2.21, 41.3], [3.87, 5.69, 40.77], [1.89, 8.58, 40.02], [1.88, 3.08, 39.48], [1.89, 5.99, 38.68], [3.86, 1.07, 38.48], [3.86, 3.96, 37.64], [3.86, 7.45, 37.15], [1.89, 1.33, 36.37], [1.89, 4.78, 35.94], [1.89, 7.7, 35.02], [3.87, 2.79, 34.84], [3.87, 5.65, 34.29], [3.86, 0.26, 33.71]], "largest_force_eV_per_A": 0.04}, "notes_on_the_results": {"warnings": ["Alone, the slab of InS has rearranged, moving an atom of In by 1.4 Å. Its bare levels are that slab's, and the work is measured against it."]}, "run_times": ["structure search with the learned potential PET-MAD and D3 (64 atoms): 132 s on 16 vCPUs (AMD EPYC).", "r²SCAN+rVV10 potentials and edges of a bulk crystal in our DFT code (8 atoms): 10 s on 16 vCPUs (Intel Xeon).", "HSE06 band edges of a bulk crystal in our DFT code (8 atoms): 8 s on 16 vCPUs (AMD EPYC).", "r²SCAN+rVV10 relaxation of a slab in our DFT code, 2 runs (24 to 64 atoms): 283 to 858 s each on 16 vCPUs (AMD EPYC, Intel Xeon).", "r²SCAN+rVV10 single point of a slab in our DFT code, 2 runs (24 to 64 atoms): 70 to 351 s each on 16 vCPUs (AMD EPYC).", "r²SCAN+rVV10 relaxation of a slab in our DFT code (40 atoms): 47 s on 16 vCPUs (Intel Xeon).", "r²SCAN+rVV10 single point of a slab in our DFT code (40 atoms): 33 s on 16 vCPUs (AMD EPYC)."]}